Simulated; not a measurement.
{"material": "P4/mmm TaRu(101) on P2₁/m HfS₃(001)", "family": "metals on semiconductors and insulators", "design": {"substrate": "HfS3", "film": "TaRu", "fit": 1}, "method": "One abrupt interface between two stoichiometric slabs in vacuum, at 0 K, with the film strained to the substrate. Indices are on the axes of each space group's standard setting. Each crystal was relaxed beforehand in r²SCAN+rVV10 in VASP. The learned potential PET-MAD ranked its faces and endings, and with D3 chose the arrangement, and but for magnetic metals and some other magnets set the film's thinning and inner displacements and each slab's far face, which DFT holds as they are. r²SCAN+rVV10 in our DFT code (PAW, 480 eV, dipole correction) relaxed up to 6 Å on each side of the interface, and the same atoms of each slab alone, for up to three pairs of endings. The values are those of the pair with the highest work of separation less the cost of its two cuts, which is the potential's less what the bare slabs gain in DFT. Band edges are those of the unstrained bulk crystals in HSE06, plus any spin–orbit shift from r²SCAN in VASP, lined up by the atoms' potentials in each slab's middle, and followed to the interface along any field there.", "check_against_measurements": {"summary": "The barriers were compared with published measurements on 249 pairs, whatever face was measured and with a pair's two barriers related by its measured gap, and were 0.45 eV off for electrons and 0.53 for holes (root mean square), with the largest misses on wide gaps. Their differences between two substrates under one metal beat predicting none, though for electrons only narrowly without the gaps of over 5 eV, but those between two metals on one substrate didn't: they were 0.44 eV off against 0.38, though 70% of those measured at 0.2 eV or more had the right sign. The works were compared with those of 62 pairs, mostly from liquid drops on ceramics or glass and then raised by 28% (the median by which the solid metals' calculated surface energies exceed their liquids' measured surface tensions), and were 0.76 J/m² too high on average, most of all on nitrides, SiC and diamond, and their differences were worse than predicting none (1.04 against 0.54 J/m²). The dipole is unchecked. Where two metals' barriers were calculated to differ by 0.65 eV or more, the measured difference was typically a third of that, so a ranking of metals is the calculation's, and may not hold in real contacts. The 25 electron barriers that were calculated at 0.6 eV or less, with 1.5 eV or more for holes, were 0.5 eV too low on average. About a fifth of the library was added after this comparison: most of its magnets, ordered alloys and semimetals, every crystal of over 24 atoms, and those with Pr, Nd or a noble gas. Eleven electron barriers with those metals, seven of them Cr's, were then 0.77 eV off, or 0.43 without Cr on BN, which was 2.2 eV too low. Three more were stopped unfinished.", "properties": {"electron barrier": {"bar": "missed, with an error in a change of substrate of 0.63 eV, against a bar of 0.40 and 1.31 for predicting no change", "least_change_taken_as_resolved": "0.65 eV"}, "hole barrier": {"bar": "missed, with an error in a change of substrate of 0.80 eV, against a bar of 0.40 and 1.71 for predicting no change", "least_change_taken_as_resolved": "0.8 eV"}}, "failed": {"a barrier's change between two metals on one substrate": "an error of 0.44 eV, against a bar of 0.40 and 0.38 for predicting no change", "work of separation": "an error in a change of 1.04 J/m², against a bar of 0.45 and 0.54 for predicting no change"}}, "known_limit": "Against measurements of liquid metals on crystals with a gap, this method's works of separation did worse than predicting no change. They are those of ideal, clean faces, and can be many times the measured ones, above all on diamond, SiC and nitrides.", "warnings": ["Nothing tests how far the two crystals would react in time, or whether this interface could be grown. Other faces, endings or oxygen contents can give very different values."], "caution": "Some of these results are doubtful; see the notes after them.", "substrate": {"formula": "HfS3", "space_group": "P2_1/m", "lattice_lengths_A": [5.096, 3.591, 8.996], "face": "(001)", "cells_in_the_ending": 1, "outer_planes_before_relaxing": "S₂, Hf at 1.6 Å, S at 2.5 Å", "on_the_relaxed_bare_face": "each element's outermost atom lies at a depth of 0.0 Å for S and 1.6 Å for Hf", "hse06_gap_eV": 1.94, "r2scan_rvv10_gap_without_spin_orbit_coupling_eV": 1.41, "spin_orbit_coupling_included": true, "bare_ionisation_energy_eV": 6.54, "bare_electron_affinity_eV": 4.6}, "film": {"formula": "TaRu", "space_group": "P4/mmm", "lattice_lengths_A": [3.042, 3.042, 3.378], "face": "(101)", "cells_in_the_ending": 1, "outer_planes_before_relaxing": "TaRu, TaRu at 2.3 Å", "on_the_relaxed_bare_face": "each element's outermost atom lies at a depth of 0.0 Å for Ta and 0.3 Å for Ru", "note": "The lattice lengths are the unstrained crystal's, and the bare levels the strained film's.", "bare_work_function_eV": 4.64}, "fit": "4 cells of TaRu(101) on 3 of HfS₃(001), with [010] along [1-10], in 54.9 Å² and 120 atoms; the film is strained by +2.5% and −3.1% in the plane and +0.3% along its normal", "values": {"electron_barrier_eV": 0.02, "hole_barrier_eV": 1.92, "work_of_separation_J_per_m2": 2.42, "shortest_distance_across_A": 2.27, "interface_dipole_eV": 0.02}, "standard_errors": {"electron_barrier_eV": 0.2, "hole_barrier_eV": 0.2, "interface_dipole_eV": 0.2}, "definitions": {"electron_barrier_eV": "The substrate's conduction edge less the Fermi level.", "hole_barrier_eV": "The Fermi level less the substrate's valence edge.", "work_of_separation_J_per_m2": "The energy to part the interface into two relaxed slabs, with the film still strained.", "shortest_distance_across_A": "The shortest distance between an atom of the substrate and one of the film.", "interface_dipole_eV": "How far joining raises the film's levels against the substrate's, from where a common vacuum level puts them.", "standard_errors": "Rough allowances for tied endings, a field in a slab, charge in r²SCAN's bands or a semimetal's gap on the k-mesh. They aren't statistical, and leave out the method's own error."}, "search": ["the learned potential PET-MAD, with D3's dispersion, relaxed 32 placings, and has a work of separation of 2.72 J/m² for this one", "HfS₃ ends, before relaxing and in one cell of its face, in S₂, Hf at 1.6 Å, S at 2.5 Å", "TaRu ends, before relaxing and in one cell of its face, in TaRu, TaRu at 2.3 Å"], "other_endings": [], "bonding": "shortest distance across 2.27 Å (Ru–S, the film's atom first); contacts within 1.17 times their covalent radii and 0.7 Å of both atoms' shortest: Ru–S 5.5 per nm² at 2.27–2.42 Å, Ta–S 16.4 per nm² at 2.38–2.69 Å", "structure": {"cell_A": [[3.591, 5.096, 0.0], [-7.182, 5.096, 0.0], [0.0, 0.0, 51.2]], "symbols": "S S Hf S S Hf S S S S Hf S S Hf S S S S Hf S S Hf S S S S Hf S S Hf S S S S Hf S S Hf S S S S Hf S S Hf S S S S Hf S S Hf S S S S Hf S S Hf S S S S Hf S S Hf S S Ta Ru Ta Ru Ta Ru Ta Ru Ta Ru Ta Ru Ta Ru Ta Ru Ta Ru Ta Ru Ta Ru Ta Ru Ta Ru Ta Ru Ta Ru Ta Ru Ta Ru Ta Ru Ta Ru Ta Ru Ta Ru Ta Ru Ta Ru Ta Ru", "substrate_atoms": 72, "positions_from_the_learned_potential_A": [[-6.28, 4.94, 6.89], [-2.7, 7.01, 6.9], [-0.9, 5.97, 8.45], [-4.49, 3.43, 9.35], [-2.69, 5.97, 10.3], [-2.69, 8.52, 11.19], [-0.9, 7.48, 12.74], [-4.49, 4.45, 12.75], [-2.69, 6.12, 15.8], [-2.69, 8.19, 15.81], [-0.9, 7.15, 17.36], [-4.49, 4.6, 18.26], [-2.69, 7.15, 19.21], [-6.28, 4.6, 20.11], [-4.49, 3.56, 21.66], [-0.9, 5.63, 21.67], [-2.69, 7.3, 24.72], [-2.69, 9.37, 24.73], [-4.49, 3.23, 26.28], [-0.78, 5.76, 27.27], [-2.74, 8.35, 28.08], [-2.73, 5.8, 28.85], [-4.46, 4.74, 30.33], [-1.26, 6.95, 30.38], [0.9, 4.94, 6.89], [0.89, 1.92, 6.9], [-4.49, 5.97, 8.45], [-4.49, 8.52, 9.35], [-6.29, 5.97, 10.3], [0.9, 3.42, 11.19], [-4.49, 7.48, 12.74], [2.69, 4.45, 12.75], [-6.28, 6.12, 15.8], [0.9, 3.1, 15.81], [-4.49, 7.15, 17.36], [2.69, 4.6, 18.26], [0.9, 2.05, 19.21], [0.9, 4.6, 20.11], [-4.49, 8.65, 21.66], [-4.49, 5.63, 21.67], [0.9, 2.2, 24.72], [0.9, 4.28, 24.73], [-4.49, 8.33, 26.28], [-4.47, 5.8, 27.04], [0.92, 3.2, 28.26], [-6.27, 5.79, 28.81], [3.11, 5.3, 30.7], [-4.08, 7.48, 31.25], [-2.69, 4.94, 6.89], [-2.7, 1.92, 6.9], [-0.9, 0.88, 8.45], [-0.9, 3.43, 9.35], [0.9, 5.97, 10.3], [-2.69, 3.42, 11.19], [-0.9, 2.38, 12.74], [-0.9, 4.45, 12.75], [0.9, 6.12, 15.8], [-2.69, 3.1, 15.81], [-0.9, 2.05, 17.36], [-0.9, 4.6, 18.26], [-2.69, 2.05, 19.21], [-2.69, 4.6, 20.11], [-0.9, 3.56, 21.66], [2.69, 5.63, 21.67], [-2.69, 2.2, 24.72], [-2.69, 4.28, 24.73], [-0.9, 3.23, 26.28], [2.58, 5.79, 27.24], [-2.64, 3.27, 28.16], [0.91, 5.95, 29.32], [-0.09, 4.49, 31.16], [-2.14, 2.38, 31.35], [-2.08, 4.11, 44.31], [-2.98, 6.65, 44.08], [-3.88, 5.38, 42.03], [-1.18, 5.37, 42.01], [-2.12, 4.13, 39.75], [-3.02, 6.68, 39.75], [-3.94, 5.43, 37.51], [-1.25, 5.43, 37.51], [-2.17, 4.19, 35.24], [-3.06, 6.73, 35.23], [-4.08, 5.43, 32.66], [-1.35, 5.46, 33.21], [-5.67, 6.66, 44.31], [0.62, 4.1, 44.08], [-0.29, 2.83, 42.03], [-4.77, 7.92, 42.01], [-5.71, 6.68, 39.75], [0.57, 4.13, 39.75], [-0.36, 2.87, 37.51], [-4.83, 7.97, 37.51], [-5.76, 6.69, 35.25], [0.51, 4.18, 35.29], [-0.31, 2.89, 32.91], [-4.92, 8.05, 33.32], [-0.28, 6.66, 44.31], [-4.77, 4.1, 44.08], [-2.08, 7.93, 42.03], [-2.98, 2.83, 42.01], [-0.32, 6.68, 39.75], [-4.81, 4.13, 39.75], [-2.15, 7.96, 37.51], [-3.05, 2.88, 37.5], [-0.38, 6.72, 35.22], [-4.88, 4.17, 35.29], [-2.12, 7.91, 32.6], [-3.19, 3.01, 33.27], [-3.88, 9.21, 44.31], [-1.18, 1.55, 44.08], [1.51, 5.38, 42.03], [-6.57, 5.37, 42.01], [-3.91, 9.22, 39.75], [-1.22, 1.58, 39.75], [1.44, 5.43, 37.52], [-6.64, 5.42, 37.52], [-3.96, 9.28, 35.27], [-1.3, 1.62, 35.24], [1.48, 5.46, 32.75], [-6.63, 5.38, 33.24]], "relaxed_positions_A": [[-6.28, 4.94, 6.89], [-2.7, 7.01, 6.9], [-0.9, 5.97, 8.45], [-4.49, 3.43, 9.35], [-2.69, 5.97, 10.3], [-2.69, 8.52, 11.19], [-0.9, 7.48, 12.74], [-4.49, 4.45, 12.75], [-2.69, 6.12, 15.8], [-2.69, 8.19, 15.81], [-0.9, 7.15, 17.36], [-4.49, 4.6, 18.26], [-2.69, 7.15, 19.21], [-6.28, 4.6, 20.11], [-4.49, 3.56, 21.66], [-0.9, 5.63, 21.67], [-2.69, 7.3, 24.72], [-2.69, 9.37, 24.73], [-4.49, 3.23, 26.28], [-0.85, 5.76, 27.27], [-2.73, 8.32, 28.07], [-2.76, 5.86, 29.0], [-4.57, 4.78, 30.38], [-1.08, 6.97, 30.32], [0.9, 4.94, 6.89], [0.89, 1.92, 6.9], [-4.49, 5.97, 8.45], [-4.49, 8.52, 9.35], [-6.29, 5.97, 10.3], [0.9, 3.42, 11.19], [-4.49, 7.48, 12.74], [2.69, 4.45, 12.75], [-6.28, 6.12, 15.8], [0.9, 3.1, 15.81], [-4.49, 7.15, 17.36], [2.69, 4.6, 18.26], [0.9, 2.05, 19.21], [0.9, 4.6, 20.11], [-4.49, 8.65, 21.66], [-4.49, 5.63, 21.67], [0.9, 2.2, 24.72], [0.9, 4.28, 24.73], [-4.49, 8.33, 26.28], [-4.43, 5.79, 27.06], [0.92, 3.19, 28.24], [-6.29, 5.7, 28.76], [3.02, 5.07, 30.5], [-3.74, 7.44, 31.25], [-2.69, 4.94, 6.89], [-2.7, 1.92, 6.9], [-0.9, 0.88, 8.45], [-0.9, 3.43, 9.35], [0.9, 5.97, 10.3], [-2.69, 3.42, 11.19], [-0.9, 2.38, 12.74], [-0.9, 4.45, 12.75], [0.9, 6.12, 15.8], [-2.69, 3.1, 15.81], [-0.9, 2.05, 17.36], [-0.9, 4.6, 18.26], [-2.69, 2.05, 19.21], [-2.69, 4.6, 20.11], [-0.9, 3.56, 21.66], [2.69, 5.63, 21.67], [-2.69, 2.2, 24.72], [-2.69, 4.28, 24.73], [-0.9, 3.23, 26.28], [2.56, 5.8, 27.16], [-2.64, 3.28, 28.17], [0.92, 5.88, 29.29], [-0.06, 4.46, 31.27], [-1.95, 2.24, 31.35], [-1.52, 3.74, 44.41], [-2.41, 6.28, 44.18], [-3.31, 5.01, 42.13], [-0.62, 5.01, 42.11], [-1.55, 3.76, 39.85], [-2.45, 6.31, 39.85], [-3.68, 5.26, 37.6], [-1.03, 5.3, 37.43], [-1.93, 4.02, 35.27], [-2.83, 6.57, 35.26], [-3.84, 5.33, 32.69], [-1.19, 5.35, 33.22], [-5.11, 6.29, 44.41], [1.18, 3.73, 44.18], [0.28, 2.46, 42.13], [-4.21, 7.55, 42.11], [-5.15, 6.31, 39.85], [1.14, 3.76, 39.85], [-0.1, 2.73, 37.62], [-4.6, 7.82, 37.47], [-5.5, 6.54, 35.3], [0.76, 4.03, 35.29], [-0.11, 2.7, 32.92], [-4.74, 7.92, 33.3], [0.28, 6.29, 44.41], [-4.21, 3.73, 44.18], [-1.52, 7.56, 42.13], [-2.41, 2.46, 42.11], [0.24, 6.31, 39.85], [-4.25, 3.76, 39.85], [-1.88, 7.81, 37.59], [-2.82, 2.73, 37.44], [-0.12, 6.54, 35.23], [-4.61, 4.0, 35.32], [-1.92, 7.82, 32.73], [-2.99, 2.89, 33.26], [-3.31, 8.84, 44.41], [-0.62, 1.18, 44.18], [2.07, 5.01, 42.13], [-6.0, 5.01, 42.11], [-3.35, 8.86, 39.85], [-0.66, 1.21, 39.85], [1.68, 5.27, 37.62], [-6.4, 5.28, 37.47], [-3.72, 9.12, 35.3], [-1.05, 1.49, 35.28], [1.7, 5.3, 32.73], [-6.44, 5.29, 33.32]], "largest_force_eV_per_A": 0.072}, "notes_on_the_results": {"warnings": ["The Fermi level has reached r²SCAN's own conduction band, whose carriers hold it back, so the barriers are less sure. The edges are read just behind the relaxed atoms.", "The joined cell has rearranged, moving an atom of S in HfS₃ by 1.4 Å, and another search could end elsewhere.", "The crystals have begun to react or mix, and the values include that. These atoms have lost at least half of their shortest bonds to their own crystal, and are bonded to the other: 4 S of HfS₃ (from S to Ta) and 2 S of HfS₃ (from S to Ru)."]}, "run_times": ["structure search with the learned potential PET-MAD and D3 (120 atoms): 189 s on 16 vCPUs (AMD EPYC).", "r²SCAN+rVV10 potentials and edges of a bulk crystal in our DFT code (8 atoms): 7 s on 16 vCPUs (Intel Xeon).", "HSE06 band edges of a bulk crystal in our DFT code (8 atoms): 13 s on 16 vCPUs (Intel Xeon).", "r²SCAN+rVV10 relaxation of a slab in our DFT code, 3 runs (48 to 120 atoms): 113 to 1,659 s each on 16 vCPUs (AMD EPYC).", "r²SCAN+rVV10 single point of a slab in our DFT code, 3 runs (48 to 120 atoms): 33 to 378 s each on 16 vCPUs (AMD EPYC)."]}